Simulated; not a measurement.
{"material": "P4₂/mnm PbO₂(100) on P-3m1 Cs₂PtC₂(10-10)", "family": "junctions of semiconductors and insulators", "design": {"substrate": "Cs2PtC2", "film": "PbO2", "fit": 1}, "method": "Our DFT code. r²SCAN+rVV10 with PAW at 480 eV and a dipole correction, on two stoichiometric slabs that meet at one interface, in vacuum. A metal's slab is about 12 Å thick, and another's about 18 to 22 Å, or less in the densest crystals. The learned potential PET-MAD, with D3, thins the strained film, relaxes each slab's far face, and searches the placings of a few stored endings. It moves a magnetic metal, and some other magnets, only as a whole, and those thin as a usual metal does. For up to three pairs of endings, DFT then relaxes up to 6 Å on each side of the interface, with the rest of the film rigid, and the same atoms of each slab alone. The values are those of the pair with the highest work of separation less the cost of its two cuts, which is the potential's less what the bare slabs gain in DFT. Band edges are the unstrained bulk crystals' in HSE06, plus spin–orbit shifts from r²SCAN in VASP where an element is as heavy as Cu (in a magnet, only with Se, Br, Te or I). They are lined up by the atoms' potentials in each slab's middle, and followed to the interface along any field there. Where a metal's carriers enter r²SCAN's own bands, they are read just behind the relaxed atoms. The crystals were relaxed once beforehand in VASP's r²SCAN+rVV10, and PET-MAD ranked their faces.", "check_against_measurements": {"summary": "The valence offsets were compared with published measurements on 103 pairs, whatever face was measured, and the conduction offsets on 40, many of them derived from measured gaps. They were 0.91 and 0.93 eV off (root mean square). Half of the valence offsets were within 0.38 eV, but 19 missed by over 1 eV, and the worst by 3.9 eV. Sorted afterwards, those with a face that is said to be made neutral by a partly filled plane, or with a warning of a field, did no better than predicting no change, and those with a gap of over 6 eV were about 1.2 eV off. The work and the dipole are unchecked. About a fifth of the library was added after this comparison: most of its magnets, ordered alloys and semimetals, every crystal of over 24 atoms, and those with Pr, Nd or a noble gas.", "properties": {"valence offset": {"bar": "missed, with a mean error in a change of 0.92 eV, against a bar of 0.35 and 1.76 for predicting no change", "least_change_taken_as_resolved": "0.95 eV"}, "conduction offset": {"bar": "missed, with a mean error in a change of 0.70 eV, against a bar of 0.35 and 1.42 for predicting no change", "least_change_taken_as_resolved": "0.95 eV"}}}, "no_result": "PbO₂ has no gap in HSE06 with spin–orbit coupling.", "run_times": ["r²SCAN+rVV10 potentials and edges of a bulk crystal in our DFT code, 2 runs (5 to 6 atoms): 6 to 19 s each on 16 vCPUs (AMD EPYC, Intel Xeon).", "HSE06 band edges of a bulk crystal in our DFT code, 2 runs (5 to 6 atoms): 8 to 9 s each on 16 vCPUs (AMD EPYC).", "structure search with the learned potential PET-MAD and D3 (210 atoms): 594 s on 16 vCPUs (AMD EPYC)."]}